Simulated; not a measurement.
{"material": "amorphous Si₅₆Al₄₄ oxynitride with 39% N", "family": "silicate, aluminate and oxynitride glasses", "design": {"Al": 44, "Mg": 0, "Sr": 0, "La": 0, "Y": 0, "Sc": 0, "Ta": 0, "Ti": 0, "nitrogen": 39}, "nominal_atomic_percent": {"Si": 22.49, "Al": 17.67, "O": 36.5, "N": 23.33}, "method": "One small cell of this glass, which a learned potential quenched from the melt. r²SCAN in the DFT code relaxed the atoms without spin, in a cell whose volume the potential had set, and HSE06 was run on the result. A gap lies between a cell's highest filled and lowest empty levels at Γ, so tail and defect states count. The formation energy is from the elements' crystals and O₂ and N₂ molecules, with no correction. The quench is many orders of magnitude faster than any real melt's, and the glass has no hydrogen or pores, so a deposited film may be denser or lighter. This composition may crystallise, unmix or lose nitrogen when it is really melted.", "check_against_measurements": "None of these values has been checked against measurements.", "atoms_in_the_cell": {"Al": 15, "N": 19, "O": 30, "Si": 18}, "shows_crystalline_order": false, "formation_energy_ev_per_atom": -2.183, "r2scan_gap_ev": 3.263, "hse06_gap_ev": 4.201, "relaxation": {"converged": true, "steps": 5, "energy_change_ev": -0.102, "largest_force_left_ev_per_angstrom": 0.05}, "structure_from_the_learned_potential": {"cubic_cell_side_angstrom": 9.947, "positions_angstrom": {"Al": [[0.649, 3.795, 2.817], [3.406, 0.763, 5.857], [1.983, 6.566, 2.223], [6.845, 8.25, 0.93], [5.836, 1.467, 1.016], [9.188, 3.187, 9.901], [7.978, 7.696, 8.073], [0.21, 5.928, 0.228], [2.188, 4.728, 8.602], [0.811, 0.75, 7.791], [5.753, 8.551, 5.631], [3.889, 9.596, 0.936], [3.715, 3.742, 5.896], [8.345, 5.758, 6.341], [8.961, 1.446, 5.787]], "N": [[5.997, 6.663, 0.29], [7.902, 7.472, 2.334], [9.114, 0.033, 1.779], [4.401, 5.447, 5.873], [3.316, 5.493, 1.121], [5.712, 7.214, 4.181], [7.431, 1.52, 6.851], [5.151, 0.313, 5.504], [3.438, 8.042, 0.08], [6.826, 5.971, 7.703], [9.268, 1.465, 9.089], [2.985, 7.304, 3.615], [9.31, 7.239, 6.819], [7.072, 2.018, 2.324], [0.91, 9.363, 9.181], [3.008, 0.234, 2.57], [4.608, 2.479, 7.035], [7.886, 9.203, 9.262], [4.668, 2.755, 2.274]], "O": [[0.54, 4.308, 9.471], [1.554, 6.464, 8.786], [5.668, 9.581, 1.275], [0.783, 3.952, 4.518], [9.561, 2.779, 1.746], [6.526, 4.807, 2.908], [6.063, 2.864, 4.802], [2.278, 3.091, 2.374], [9.301, 4.387, 6.74], [3.195, 2.248, 4.693], [7.72, 4.202, 9.87], [6.572, 1.74, 9.42], [2.281, 9.596, 5.13], [0.493, 2.169, 6.511], [3.786, 4.84, 3.615], [8.586, 6.573, 9.525], [9.689, 9.898, 6.517], [2.99, 3.246, 9.101], [4.119, 5.741, 8.543], [2.098, 4.212, 6.792], [8.616, 8.974, 4.401], [4.128, 1.087, 9.801], [0.647, 5.346, 2.04], [1.0, 7.421, 0.947], [7.308, 8.671, 6.544], [2.616, 0.979, 7.549], [9.108, 1.682, 4.076], [0.785, 8.357, 3.22], [8.065, 5.863, 4.641], [4.882, 7.796, 6.967]], "Si": [[4.291, 6.516, 0.099], [4.235, 6.319, 4.357], [8.668, 1.564, 2.53], [2.323, 8.901, 3.686], [3.693, 1.975, 8.444], [7.631, 0.996, 8.497], [5.897, 1.732, 6.08], [6.209, 3.196, 3.186], [7.061, 6.361, 3.48], [9.112, 8.587, 2.883], [5.087, 6.219, 7.222], [8.885, 8.572, 5.954], [1.793, 7.948, 9.528], [3.619, 4.187, 2.125], [3.274, 1.852, 3.063], [9.407, 9.859, 0.032], [7.165, 5.642, 9.42], [0.659, 3.752, 6.092]]}}, "structure_relaxed_by_dft": {"cubic_cell_side_angstrom": 9.947, "positions_angstrom": {"Al": [[0.658, 3.787, 2.809], [3.429, 0.754, 5.881], [1.997, 6.554, 2.223], [6.852, 8.248, 0.943], [5.844, 1.47, 1.013], [9.174, 3.194, 9.879], [7.985, 7.706, 8.069], [0.207, 5.936, 0.233], [2.17, 4.744, 8.579], [0.803, 0.726, 7.782], [5.762, 8.554, 5.609], [3.897, 9.605, 0.941], [3.718, 3.741, 5.897], [8.361, 5.758, 6.353], [8.958, 1.41, 5.774]], "N": [[5.995, 6.662, 0.303], [7.909, 7.49, 2.348], [9.095, 0.042, 1.767], [4.402, 5.437, 5.875], [3.338, 5.506, 1.129], [5.706, 7.193, 4.181], [7.434, 1.513, 6.837], [5.161, 0.314, 5.502], [3.435, 8.052, 0.084], [6.821, 5.994, 7.699], [9.261, 1.47, 9.079], [2.976, 7.301, 3.614], [9.33, 7.226, 6.848], [7.075, 2.027, 2.311], [0.904, 9.356, 9.188], [3.026, 0.227, 2.59], [4.592, 2.462, 7.026], [7.873, 9.218, 9.25], [4.683, 2.761, 2.288]], "O": [[0.528, 4.318, 9.461], [1.541, 6.463, 8.81], [5.668, 9.588, 1.275], [0.763, 3.941, 4.508], [9.562, 2.779, 1.738], [6.548, 4.803, 2.932], [6.088, 2.865, 4.806], [2.304, 3.1, 2.373], [9.265, 4.343, 6.727], [3.202, 2.241, 4.697], [7.713, 4.203, 9.865], [6.559, 1.727, 9.406], [2.304, 9.583, 5.156], [0.489, 2.151, 6.498], [3.801, 4.84, 3.612], [8.58, 6.571, 9.53], [9.67, 9.874, 6.53], [2.97, 3.263, 9.084], [4.118, 5.76, 8.537], [2.078, 4.204, 6.776], [8.62, 8.967, 4.414], [4.119, 1.107, 9.805], [0.652, 5.341, 2.036], [0.994, 7.426, 0.965], [7.306, 8.637, 6.527], [2.607, 0.975, 7.566], [9.102, 1.678, 4.066], [0.787, 8.419, 3.223], [8.09, 5.916, 4.654], [4.858, 7.796, 6.923]], "Si": [[4.294, 6.524, 0.093], [4.233, 6.312, 4.361], [8.664, 1.565, 2.52], [2.321, 8.901, 3.708], [3.678, 1.982, 8.446], [7.626, 1.004, 8.48], [5.897, 1.727, 6.073], [6.224, 3.2, 3.196], [7.064, 6.368, 3.504], [9.118, 8.602, 2.893], [5.081, 6.236, 7.212], [8.878, 8.536, 5.96], [1.795, 7.945, 9.548], [3.639, 4.191, 2.125], [3.295, 1.848, 3.073], [9.39, 9.866, 0.023], [7.167, 5.651, 9.406], [0.64, 3.738, 6.089]]}}, "run_times": ["a learned potential's quench at 7 K/ps in LAMMPS, 4 melts to a run, 4 runs (398 to 401 atoms): 6,037 to 6,148 s each on 4 vCPUs (AMD EPYC).", "a learned potential's quench of 6 small cells in LAMMPS (82 atoms): 255 s on 4 vCPUs (AMD EPYC).", "r²SCAN relaxation, 6 runs (77 to 82 atoms): 12 to 40 s each on 16 vCPUs (AMD EPYC, Intel Xeon).", "r²SCAN single point, 6 runs (77 to 82 atoms): 5 to 12 s each on 16 vCPUs (AMD EPYC, Intel Xeon).", "HSE06 single point, 6 runs (77 to 82 atoms): 11 to 30 s each on 16 vCPUs (AMD EPYC, Intel Xeon)."]}